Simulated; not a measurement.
{"property": "how strain changes a point defect's energies", "host": "monoclinic HfO2", "formula": "HfO2", "defect": "N on a site of O paired with an interstitial H", "symbol": "N_O–H_i", "method": "Plane-wave PAW DFT, in a supercell of 144 sites with one k-point away from Γ, Gaussian smearing of 0.01 eV and no symmetry, at 0 K and without vibrations, dispersion or spin–orbit coupling. Each charge starts from its own lowest site, structure and spin, which a search of many sites, rebonded shapes and random moves had found in r²SCAN and HSE06, without strain and with an older build. HSE06 relaxed the atoms to 0.005 eV/Å without strain, and to 0.01 at each strain of the series. DD-r²SCAN and r²SCAN each moved the atoms again, without strain. Each method has its own lattice and elastic constants, and its cutoff's middle is 510 eV in HSE06, 570 eV in DD-r²SCAN and 570 eV in r²SCAN. DD-r²SCAN is a dielectric-dependent global hybrid on r²SCAN, whose 22.0% of exact exchange is the inverse of r²SCAN's optical permittivity. Each relaxed cell was searched for lower electronic states. A strained one starts from the unstrained structure and magnetic order, so another form may come lower under strain. Dipoles come from the stress less the perfect supercell's, averaged over the defect's own symmetry. Charged formation energies have Kumagai and Oba's correction, with r²SCAN's static permittivity and its slope in the strain. Their dipoles take the band edge's own slope, in place of the program's estimated offset.", "known_error": "Against measurements, and as a share of their mean size, HSE06 missed the volumes of 12 dopants in Si, Ge, GaAs and diamond by 20% on average, the pressure shifts of 16 levels in Si, Ge, GaAs and InP by 19%, and the traceless dipoles of 6 defects in Si and diamond by 26%, with every clear sign right. Most of those levels' shifts are largely the band's own. No other host was checked, and so no oxide or nitride.", "definitions": "Strain and stress are positive in tension. The conventional cell's a lies along x and its b in the plane of x and y, and tensors are listed as xx, yy, zz, yz, xz and xy. The elastic dipole is minus the formation energy's slope in the strain, with the atoms' chemical potentials fixed. The relaxation volume is that energy's slope in the pressure, where 1 Å³ is 6.24 meV/GPa. It's the crystal's change of volume at a fixed number of sites. An atom's listed neighbours are only its nearest, and may leave out bonds that are over about a tenth longer. A charged defect's values depend on where its electrons go, and have the Fermi level tied to the valence band's top unless they name the conduction band. Where a strain splits either edge, dipoles and slopes take its mean, while the series takes the highest valence state and the lowest conduction one. Under biaxial strain the crystal is a film on the named plane with a free face, and under uniaxial stress a bar along the named direction with free sides, both by linear elasticity. The values hold only for the printed form and its copies under the host's symmetry. Any form on an unlike site or along an unlike bond wasn't strained, though it can lie close in energy and have slopes of the other sign.", "notes": ["At the charge -2: In the search this pair lay above its separated parts at every Fermi level, so it isn't bound, and would last only while they can't move.", "By the search it can also take the charge +5 and +6, at which it wasn't strained.", "At a biaxial strain of -2% in HSE06, the charge -2 may have changed its form, as an atom moved 0.48 Å."], "host_crystal": {"space_group": "P2_1/c", "a_b_c_Å": {"HSE06": [5.127, 5.174, 5.302], "DD-r²SCAN": [5.102, 5.164, 5.274], "r²SCAN": [5.113, 5.182, 5.295]}, "β_in_HSE06_degrees": 99.6, "volume_per_atom_Å3": {"HSE06": 11.56, "DD-r²SCAN": 11.42, "r²SCAN": 11.53}, "bulk_modulus_GPa": {"HSE06": 209, "DD-r²SCAN": 202, "r²SCAN": 195}, "elastic_constants_in_HSE06_GPa": {"C11": 358, "C12": 180, "C13": 107, "C15": 45, "C22": 421, "C23": 174, "C25": -9, "C33": 305, "C35": 2, "C44": 97, "C46": -11, "C55": 101, "C66": 141}, "band_gap_eV": {"HSE06": 5.72, "DD-r²SCAN": 6.59, "r²SCAN": 4.59}, "gap_under_pressure_meV_per_GPa": {"HSE06": 0.4, "DD-r²SCAN": 7.8, "r²SCAN": 5.4}, "dipole_to_add_per_unit_charge_for_the_conduction_band_in_HSE06_eV": [0.9, 1.7, -2.1, 0.0, -2.7, 0.0]}, "states": [{"charge": 2, "net_spin_μB": 0, "structure_in_HSE06": {"point_group_within_0.1_Å": "1", "in_words": "One H lies between the sites, with 1 N at 1.02 Å. One N lies between the sites, with 1 H at 1.02 Å, 1 O at 1.46 Å and 2 Hf at 2.16 to 2.28 Å. A site of O, which in the perfect crystal has 3 neighbours at a mean 2.08 Å, is empty, with 3 Hf at 2.20 to 2.28 Å from its middle. The host's other largest moves are O by 0.52 Å.", "nearest_atoms_Å": ["H -0.40 0.60 0.37", "N 0.16 -0.25 0.30", "O 0.04 -0.85 1.62", "Hf -1.06 -2.02 0.04", "Hf 2.10 0.78 -0.29", "Hf -0.56 0.38 -2.67"]}, "Bader_charges_and_volumes_in_HSE06": "H +0.38 e and 2.2 Å³; N -0.83 e and 10.9 Å³; the perfect host's Hf +2.77 e and 9.8 Å³; the perfect host's O -1.39 e and 12.5 Å³", "elastic_dipole_eV": {"HSE06": [2.5, 6.9, 6.1, 1.6, 4.0, 0.9], "DD-r²SCAN": [2.2, 7.2, 4.7, 1.8, 4.2, 0.9], "r²SCAN": [2.6, 7.2, 5.0, 1.8, 3.9, 0.9]}, "relaxation_volume_Å3": {"HSE06": 3.1, "DD-r²SCAN": 2.2, "r²SCAN": 2.7}, "relaxation_volume_with_the_Fermi_level_at_the_conduction_band_Å3": {"HSE06": 3.2, "DD-r²SCAN": 4.7, "r²SCAN": 4.4}, "slopes_of_the_formation_energy": {"meV_per_%_of_biaxial_strain": {"(0 0 1)": {"HSE06": -24, "DD-r²SCAN": -37, "r²SCAN": -39}}, "meV_per_%_of_strain_under_uniaxial_stress": {"[1 0 0]": {"HSE06": 28, "DD-r²SCAN": 32, "r²SCAN": 26}}}}, {"charge": 0, "net_spin_μB": 0, "structure_in_HSE06": {"point_group_within_0.1_Å": "1", "in_words": "One N has 1 H at 1.02 Å and 3 Hf at 2.11 to 2.19 Å, and lies 0.19 Å from a site of O, which in the perfect crystal has 3 neighbours at a mean 2.08 Å. One H lies between the sites, with 1 N at 1.02 Å.", "nearest_atoms_Å": ["N 0.23 0.36 -0.28", "H -0.23 -0.36 0.28", "Hf -0.92 2.02 0.34", "Hf 2.09 -0.64 -0.11", "Hf -0.43 -0.20 -2.29"]}, "Bader_charges_and_volumes_in_HSE06": "N -1.57 e and 12.5 Å³; H +0.33 e and 2.6 Å³", "elastic_dipole_eV": {"HSE06": [3.2, 5.5, -0.2, 1.2, 0.3, -1.8], "DD-r²SCAN": [3.0, 5.5, -0.8, 1.3, 0.4, -1.9], "r²SCAN": [2.9, 5.3, -0.6, 1.2, 0.4, -1.8]}, "relaxation_volume_Å3": {"HSE06": 1.4, "DD-r²SCAN": 0.8, "r²SCAN": 0.9}, "slopes_of_the_formation_energy": {"meV_per_%_of_biaxial_strain": {"(0 0 1)": {"HSE06": -88, "DD-r²SCAN": -91, "r²SCAN": -87}}, "meV_per_%_of_strain_under_uniaxial_stress": {"[1 0 0]": {"HSE06": -10, "DD-r²SCAN": -6, "r²SCAN": -7}}}}, {"charge": -2, "net_spin_μB": 0, "structure_in_HSE06": {"point_group_within_0.1_Å": "1", "in_words": "One N has 4 Hf at 2.11 to 2.18 Å, and lies on a site of O, which in the perfect crystal has 4 neighbours at a mean 2.20 Å. One H lies between the sites, with 2 Hf at 1.99 to 2.00 Å, 4 O at 2.15 to 2.25 Å and 1 Hf at 2.50 Å. The host's other largest moves are O by 0.35 Å.", "nearest_atoms_Å": ["N -1.75 0.48 -0.21", "H 1.75 -0.46 0.22", "Hf 2.23 -0.55 -1.71", "Hf 1.77 1.46 0.72", "Hf -1.12 -0.94 1.22", "O 2.98 -2.12 -0.43", "Hf -3.29 1.56 0.77", "O 0.42 0.30 1.73", "O 3.60 0.55 -0.22", "Hf -2.84 -0.53 -1.78", "Hf -0.70 2.00 -1.36", "O 1.15 1.12 -1.25", "Hf 3.99 -0.98 1.20"]}, "Bader_charges_and_volumes_in_HSE06": "N -1.80 e and 13.6 Å³; H -0.53 e and 5.8 Å³", "elastic_dipole_eV": {"HSE06": [13.3, 3.1, 1.9, -2.4, -3.3, 0.0], "DD-r²SCAN": [15.1, 2.7, 5.4, -2.6, -3.4, -0.2], "r²SCAN": [14.3, 2.7, 4.6, -2.4, -3.1, -0.2]}, "relaxation_volume_Å3": {"HSE06": 5.5, "DD-r²SCAN": 8.1, "r²SCAN": 7.6}, "relaxation_volume_with_the_Fermi_level_at_the_conduction_band_Å3": {"HSE06": 5.4, "DD-r²SCAN": 5.6, "r²SCAN": 5.9}, "slopes_of_the_formation_energy": {"meV_per_%_of_biaxial_strain": {"(0 0 1)": {"HSE06": -158, "DD-r²SCAN": -137, "r²SCAN": -135}}, "meV_per_%_of_strain_under_uniaxial_stress": {"[1 0 0]": {"HSE06": -134, "DD-r²SCAN": -154, "r²SCAN": -145}}}}], "levels": [{"transition": "(+2/0)", "above_the_valence_band_eV": {"HSE06": 1.59, "DD-r²SCAN": 1.94, "r²SCAN": 0.75}, "growth_of_its_distance_from_the_valence_band_meV_per_GPa": {"HSE06": -5, "DD-r²SCAN": -4, "r²SCAN": -5}, "growth_of_its_distance_from_the_conduction_band_meV_per_GPa": {"HSE06": 6, "DD-r²SCAN": 12, "r²SCAN": 11}}, {"transition": "(0/-2)", "notes": ["These charges' lowest forms are different centres, on unlike sites. So this level and its shifts hold only if the defect can move from one to the other."], "above_the_valence_band_eV": {"HSE06": 4.58, "DD-r²SCAN": 5.08, "r²SCAN": 3.78}, "growth_of_its_distance_from_the_valence_band_meV_per_GPa": {"HSE06": 13, "DD-r²SCAN": 23, "r²SCAN": 21}, "growth_of_its_distance_from_the_conduction_band_meV_per_GPa": {"HSE06": -13, "DD-r²SCAN": -15, "r²SCAN": -15}}], "agreement_of_the_methods": "Each of the defect's volumes and slopes has 3 methods. Of the 15 that aren't close to zero, they agree on every sign, and their range is a median 30% of the largest size. They agree on the order of the charges' volumes.", "series_in_HSE06": {"hydrostatic_pressure": {"volume_change_%": [-1.5, 0.0, 1.5], "pressure_GPa": [3.05, 0.0, -3.16], "band_gap_eV": [5.732, 5.718, 5.723], "charge_+2": {"change_in_formation_energy_meV": [52, 0, -73], "the_same_at_the_conduction_band_meV": [79, 0, -63], "mean_distance_from_H_to_its_1_nearest_N_Å": [1.016, 1.016, 1.016], "mean_distance_from_N_to_its_1_nearest_H_Å": [1.016, 1.016, 1.016]}, "charge_0": {"change_in_formation_energy_meV": [22, 0, -33], "mean_distance_from_N_to_its_1_nearest_H_Å": [1.019, 1.021, 1.023], "mean_distance_from_H_to_its_1_nearest_N_Å": [1.019, 1.021, 1.023]}, "charge_-2": {"change_in_formation_energy_meV": [137, 0, -91], "mean_distance_from_N_to_its_4_nearest_Hf_Å": [2.136, 2.146, 2.155], "mean_distance_from_H_to_its_2_nearest_Hf_Å": [1.975, 1.991, 2.01]}, "(+2/0)_above_the_valence_band_eV": [1.577, 1.592, 1.612], "(0/-2)_between_different_centres_above_the_valence_band_eV": [4.635, 4.577, 4.548]}, "biaxial_strain_on_(0 0 1)": {"strain_%": [-2.0, -1.0, 0.0, 1.0, 2.0], "stress_GPa": [-8.91, -4.41, 0.0, 4.24, 8.28], "volume_change_per_unit_strain": 1.08, "band_gap_eV": [5.882, 5.782, 5.718, 5.67, 5.63], "rise_of_the_valence_top_beyond_its_mean_slope_meV": [-37, -8, 0, -7, -28], "charge_+2": {"change_in_formation_energy_meV": [-21, 10, 0, -37, -97], "the_same_at_the_conduction_band_meV": [307, 137, 0, -134, -274], "mean_distance_from_H_to_its_1_nearest_N_Å": [1.014, 1.015, 1.016, 1.017, 1.018], "mean_distance_from_N_to_its_1_nearest_H_Å": [1.014, 1.015, 1.016, 1.017, 1.018]}, "charge_0": {"change_in_formation_energy_meV": [198, 93, 0, -84, -161], "mean_distance_from_N_to_its_1_nearest_H_Å": [1.022, 1.022, 1.021, 1.021, 1.022], "mean_distance_from_H_to_its_1_nearest_N_Å": [1.022, 1.022, 1.021, 1.021, 1.022]}, "charge_-2": {"change_in_formation_energy_meV": [321, 167, 0, -143, -266], "mean_distance_from_N_to_its_4_nearest_Hf_Å": [2.13, 2.14, 2.146, 2.15, 2.155], "mean_distance_from_H_to_its_2_nearest_Hf_Å": [2.21, 2.012, 1.991, 1.984, 1.98]}, "(+2/0)_above_the_valence_band_eV": [1.701, 1.634, 1.592, 1.569, 1.56], "(0/-2)_between_different_centres_above_the_valence_band_eV": [4.639, 4.614, 4.577, 4.548, 4.525]}, "uniaxial_stress_along_[1 0 0]": {"strain_%": [-1.0, 0.0, 1.0], "stress_GPa": [-2.48, 0.0, 2.59], "volume_change_per_unit_strain": 0.49, "band_gap_eV": [5.737, 5.718, 5.7], "charge_+2": {"change_in_formation_energy_meV": [-26, 0, 25], "the_same_at_the_conduction_band_meV": [11, 0, -12], "mean_distance_from_H_to_its_1_nearest_N_Å": [1.016, 1.016, 1.015], "mean_distance_from_N_to_its_1_nearest_H_Å": [1.016, 1.016, 1.015]}, "charge_0": {"change_in_formation_energy_meV": [8, 0, -11], "mean_distance_from_N_to_its_1_nearest_H_Å": [1.021, 1.021, 1.022], "mean_distance_from_H_to_its_1_nearest_N_Å": [1.021, 1.021, 1.022]}, "charge_-2": {"change_in_formation_energy_meV": [139, 0, -132], "mean_distance_from_N_to_its_4_nearest_Hf_Å": [2.145, 2.146, 2.147], "mean_distance_from_H_to_its_2_nearest_Hf_Å": [1.986, 1.991, 1.994]}, "(+2/0)_above_the_valence_band_eV": [1.61, 1.592, 1.574], "(0/-2)_between_different_centres_above_the_valence_band_eV": [4.642, 4.577, 4.517]}}, "run_times": ["HSE06 relaxation and search for lower states of the perfect supercell, in the DFT code (144 atoms): 42 s on one H200.", "HSE06 relaxation and search for lower states, in the DFT code, 4 runs (145 atoms): 44 to 49 s each on one H200.", "HSE06 relaxations and searches for lower states under strain of the perfect supercell, in the DFT code, 2 runs (144 atoms): 76 to 92 s each on one H200.", "HSE06 relaxations and searches for lower states under strain of the perfect supercell, in the DFT code (144 atoms): 138 s on one H100.", "HSE06 relaxations and searches for lower states under strain, in the DFT code, 3 runs (145 atoms): 275 to 292 s each on one H200.", "DD-r²SCAN relaxation and search for lower states of the perfect supercell, in the DFT code (144 atoms): 56 s on one H200.", "DD-r²SCAN relaxation and search for lower states, in the DFT code, 3 runs (145 atoms): 54 to 69 s each on one H200.", "r²SCAN relaxation and search for lower states of the perfect supercell, in the DFT code (144 atoms): 178 s on 16 vCPUs (AMD EPYC).", "r²SCAN relaxation and search for lower states, in the DFT code, 3 runs (145 atoms): 225 to 282 s each on 16 vCPUs (AMD EPYC)."]}